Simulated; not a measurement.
{"material": "P6₃/mmc MoS₂(0001) on P3₁21 B₂O₃(01-11)", "family": "junctions of semiconductors and insulators", "design": {"substrate": "B2O3", "film": "MoS2", "fit": 1}, "method": "One abrupt interface between two stoichiometric slabs in vacuum, at 0 K, with the film strained to the substrate. Indices are on the axes of each space group's standard setting. Each crystal was relaxed beforehand in r²SCAN+rVV10 in VASP. The learned potential PET-MAD ranked its faces and endings, and with D3 chose the arrangement, and but for magnetic metals and some other magnets set the film's thinning and inner displacements and each slab's far face, which DFT holds as they are. r²SCAN+rVV10 in our DFT code (PAW, 480 eV, dipole correction) relaxed up to 6 Å on each side of the interface, and the same atoms of each slab alone, for up to three pairs of endings. The values are those of the pair with the highest work of separation less the cost of its two cuts, which is the potential's less what the bare slabs gain in DFT. Band edges are those of the unstrained bulk crystals in HSE06, plus any spin–orbit shift from r²SCAN in VASP, lined up by the atoms' potentials in each slab's middle, and followed to the interface along any field there.", "check_against_measurements": {"summary": "The valence offsets were compared with published measurements on 103 pairs, whatever face was measured, and the conduction offsets on 40, many of them derived from measured gaps. They were 0.91 and 0.93 eV off (root mean square). Half of the valence offsets were within 0.38 eV, but 19 missed by over 1 eV, and the worst by 3.9 eV. Sorted afterwards, those with a face that is said to be made neutral by a partly filled plane, or with a warning of a field, did no better than predicting no change, and those with a gap of over 6 eV were about 1.2 eV off. The work and the dipole are unchecked. About a fifth of the library was added after this comparison: most of its magnets, ordered alloys and semimetals, every crystal of over 24 atoms, and those with Pr, Nd or a noble gas.", "properties": {"valence offset": {"bar": "missed, with a mean error in a change of 0.92 eV, against a bar of 0.35 and 1.76 for predicting no change", "least_change_taken_as_resolved": "0.95 eV"}, "conduction offset": {"bar": "missed, with a mean error in a change of 0.70 eV, against a bar of 0.35 and 1.42 for predicting no change", "least_change_taken_as_resolved": "0.95 eV"}}}, "warnings": ["Nothing tests how far the two crystals would react in time, or whether this interface could be grown. Other faces, endings or oxygen contents can give very different values."], "substrate": {"formula": "B2O3", "space_group": "P3_121", "lattice_lengths_A": [4.324, 4.324, 8.191], "face": "(01-11)", "cells_in_the_ending": 1, "outer_planes_before_relaxing": "BO₂, O at 0.6 Å, B₂O₂ at 1.1 Å, B₂O at 1.4 Å", "on_the_relaxed_bare_face": "each element's outermost atom lies at a depth of 0.0 Å for O and 0.5 Å for B", "hse06_gap_eV": 8.51, "r2scan_rvv10_gap_without_spin_orbit_coupling_eV": 7.38, "spin_orbit_coupling_included": false, "bare_ionisation_energy_eV": 9.68, "bare_electron_affinity_eV": 1.17}, "film": {"formula": "MoS2", "space_group": "P6_3/mmc", "lattice_lengths_A": [3.175, 3.175, 12.402], "face": "(0001)", "cells_in_the_ending": 1, "outer_planes_before_relaxing": "S, Mo at 1.6 Å", "on_the_relaxed_bare_face": "each element's outermost atom lies at a depth of 0.0 Å for S and 1.6 Å for Mo", "note": "The lattice lengths are the unstrained crystal's, and the bare levels the strained film's.", "hse06_gap_eV": 1.45, "r2scan_rvv10_gap_without_spin_orbit_coupling_eV": 1.01, "spin_orbit_coupling_included": true, "bare_ionisation_energy_eV": 5.7, "bare_electron_affinity_eV": 4.25}, "fit": "9 cells of MoS₂(0001) on 2 of B₂O₃(01-11), with [5-4-10] along [2-1-10], in 77.9 Å² and 258 atoms; the film is strained by +3.4% and −4.1% in the plane and +1.0% along its normal", "values": {"valence_offset_eV": 4.02, "conduction_offset_eV": -3.05, "work_of_separation_J_per_m2": 0.26, "shortest_distance_across_A": 2.97, "interface_dipole_eV": 0.03, "alignment": "straddling (type I), with the lower conduction edge in MoS₂ and the higher valence edge in MoS₂"}, "standard_errors": {}, "definitions": {"valence_offset_eV": "The film's valence edge less the substrate's.", "conduction_offset_eV": "The film's conduction edge less the substrate's.", "work_of_separation_J_per_m2": "The energy to part the interface into two relaxed slabs, with the film still strained.", "shortest_distance_across_A": "The shortest distance between an atom of the substrate and one of the film.", "interface_dipole_eV": "How far joining raises the film's levels against the substrate's, from where a common vacuum level puts them."}, "search": ["the learned potential PET-MAD, with D3's dispersion, relaxed 32 placings, and has a work of separation of 0.27 J/m² for this one", "B₂O₃ ends, before relaxing and in one cell of its face, in BO₂, O at 0.6 Å, B₂O₂ at 1.1 Å, B₂O at 1.4 Å", "MoS₂ ends, before relaxing and in one cell of its face, in S, Mo at 1.6 Å"], "other_endings": [], "bonding": "shortest distance across 2.97 Å (S–O, the film's atom first); contacts within 1.17 times their covalent radii and 0.7 Å of both atoms' shortest: none", "structure": {"cell_A": [[-8.648, 0.0, 0.0], [2.162, -9.006, 0.0], [0.0, 0.0, 53.76]], "symbols": "O B O O B O B O B O B O O B O O B O O B O B O B O B O O B O O B O O B O B O B O B O O B O O B O O B O B O B O B O O B O O B O O B O B O B O B O O B O O B O O B O B O B O B O O B O O B O O B O B O B O B O O B O O B O O B O B O B O B O O B O O B O O B O B O B O B O O B O O B O O B O B O B O B O O B O S Mo S S Mo S S Mo S S Mo S S Mo S S Mo S S Mo S S Mo S S Mo S S Mo S S Mo S S Mo S S Mo S S Mo S S Mo S S Mo S S Mo S S Mo S S Mo S S Mo S S Mo S S Mo S S Mo S S Mo S S Mo S S Mo S S Mo S S Mo S S Mo S S Mo S S Mo S S Mo S S Mo S S Mo S S Mo S S Mo S", "substrate_atoms": 150, "positions_from_the_learned_potential_A": [[-8.24, -1.33, 6.63], [-4.49, -0.19, 7.08], [-1.7, -7.98, 6.92], [-6.78, -3.07, 7.16], [-7.68, -2.15, 7.58], [-0.61, -4.42, 7.46], [-6.3, -4.26, 7.54], [-5.6, -0.26, 7.91], [0.18, -5.45, 7.88], [-7.1, -5.33, 7.87], [-1.44, -7.38, 8.13], [-0.34, -6.62, 8.34], [-7.99, -1.92, 8.91], [1.19, -8.74, 9.13], [-6.43, -7.83, 9.26], [-6.34, -3.14, 10.06], [-7.4, -2.28, 10.09], [-6.0, -0.16, 10.22], [-0.32, -4.58, 10.68], [-5.67, -3.78, 11.07], [-7.11, -5.89, 11.12], [0.18, -5.75, 11.16], [-7.97, -1.85, 11.27], [-6.31, -6.96, 11.45], [-0.63, -6.8, 11.51], [0.8, -8.93, 11.53], [1.84, -8.14, 11.92], [-5.96, -3.5, 12.38], [-7.45, -1.42, 12.47], [-6.38, -0.56, 12.52], [0.1, -4.7, 13.47], [-5.29, -3.84, 13.53], [-8.12, -1.76, 13.62], [-6.81, -6.13, 14.07], [0.8, -5.33, 14.47], [-0.63, -7.46, 14.49], [-6.31, -7.31, 14.54], [-5.84, -3.41, 14.7], [0.17, -8.51, 14.86], [1.54, -8.36, 14.91], [-7.85, -1.49, 14.93], [-6.81, -0.69, 15.32], [0.52, -5.06, 15.78], [-5.29, -2.97, 15.87], [0.1, -2.12, 15.93], [-6.38, -6.26, 16.87], [1.19, -5.4, 16.93], [-5.96, -3.32, 17.02], [-0.32, -7.68, 17.48], [-1.4, -6.94, 17.85], [-4.95, -0.02, 17.87], [0.17, -8.88, 17.94], [0.67, -4.97, 18.13], [0.17, -1.08, 18.23], [-7.11, -0.93, 18.28], [-5.67, -3.05, 18.33], [-0.32, -2.24, 18.73], [-6.06, -6.74, 19.17], [-7.41, -4.53, 19.3], [-6.33, -3.69, 19.34], [0.02, -8.04, 20.13], [-1.01, -7.13, 20.25], [0.64, -4.88, 20.48], [-4.69, -0.19, 21.14], [0.71, -8.46, 21.24], [-7.14, -1.48, 21.65], [0.14, -1.37, 21.6], [-1.29, -6.57, 21.47], [-6.33, -2.55, 21.95], [-4.97, -2.38, 22.05], [0.95, -4.67, 21.81], [-6.81, -3.77, 22.27], [0.48, -7.83, 22.44], [-0.19, -6.63, 22.3], [0.37, -5.48, 22.76], [-3.92, -1.33, 6.63], [-0.17, -0.19, 7.08], [-6.02, -7.98, 6.92], [-2.45, -3.07, 7.16], [-3.36, -2.15, 7.58], [-4.94, -4.42, 7.46], [-1.97, -4.26, 7.54], [-1.27, -0.26, 7.91], [-4.15, -5.45, 7.88], [-2.77, -5.33, 7.87], [-5.76, -7.38, 8.13], [-4.66, -6.62, 8.34], [-3.66, -1.92, 8.91], [-3.14, -8.74, 9.13], [-2.11, -7.83, 9.26], [-2.02, -3.14, 10.06], [-3.07, -2.28, 10.09], [-1.68, -0.16, 10.22], [-4.64, -4.58, 10.68], [-1.35, -3.78, 11.07], [-2.78, -5.89, 11.12], [-4.14, -5.75, 11.16], [-3.65, -1.85, 11.27], [-1.99, -6.96, 11.45], [-4.95, -6.8, 11.51], [-3.53, -8.93, 11.53], [-2.49, -8.14, 11.92], [-1.64, -3.5, 12.38], [-3.13, -1.42, 12.47], [-2.06, -0.56, 12.52], [-4.22, -4.7, 13.47], [-0.97, -3.84, 13.53], [-3.8, -1.76, 13.62], [-2.49, -6.13, 14.07], [-3.53, -5.33, 14.47], [-4.95, -7.46, 14.49], [-1.99, -7.31, 14.54], [-1.51, -3.41, 14.7], [-4.15, -8.51, 14.86], [-2.79, -8.36, 14.91], [-3.53, -1.49, 14.93], [-2.49, -0.69, 15.32], [-3.8, -5.06, 15.78], [-0.97, -2.97, 15.87], [-4.22, -2.12, 15.93], [-2.06, -6.26, 16.87], [-3.13, -5.4, 16.93], [-1.64, -3.32, 17.02], [-4.65, -7.68, 17.48], [-5.73, -6.94, 17.85], [-0.63, -0.03, 17.87], [-4.15, -8.88, 17.93], [-3.65, -4.97, 18.13], [-4.15, -1.08, 18.23], [-2.79, -0.93, 18.27], [-1.34, -3.05, 18.33], [-4.64, -2.24, 18.73], [-1.73, -6.73, 19.17], [-3.08, -4.52, 19.3], [-2.01, -3.68, 19.34], [-4.3, -8.01, 20.16], [-5.35, -7.12, 20.25], [-3.7, -4.87, 20.48], [-0.36, -0.24, 21.05], [-3.63, -8.41, 21.3], [-2.81, -1.46, 21.65], [-4.19, -1.35, 21.63], [-5.66, -6.55, 21.46], [-2.01, -2.54, 21.96], [-0.65, -2.38, 22.06], [-3.42, -4.63, 21.8], [-2.5, -3.75, 22.27], [-3.89, -7.76, 22.49], [-4.57, -6.58, 22.3], [-4.04, -5.41, 22.75], [-5.39, -2.16, 47.13], [-4.1, -3.47, 45.57], [-5.39, -2.16, 44.01], [-4.09, -3.44, 40.97], [-5.38, -2.12, 39.41], [-4.09, -3.44, 37.85], [-5.38, -2.12, 34.7], [-4.09, -3.43, 33.14], [-5.38, -2.12, 31.58], [-4.07, -3.39, 28.54], [-5.36, -2.09, 26.97], [-4.07, -3.41, 25.42], [-3.95, -8.16, 47.13], [-4.82, -0.47, 45.57], [-3.95, -8.16, 44.01], [-4.81, -0.44, 40.97], [-3.94, -8.13, 39.41], [-4.81, -0.44, 37.85], [-3.94, -8.12, 34.7], [-4.81, -0.43, 33.14], [-3.94, -8.12, 31.58], [-4.79, -0.41, 28.54], [-3.92, -8.1, 26.98], [-4.79, -0.4, 25.41], [-2.99, -0.15, 47.13], [-1.7, -1.47, 45.57], [-2.99, -0.16, 44.01], [-1.69, -1.44, 40.97], [-2.98, -0.12, 39.41], [-1.69, -1.44, 37.85], [-2.98, -0.12, 34.7], [-1.69, -1.43, 33.14], [-2.98, -0.12, 31.58], [-1.66, -1.4, 28.53], [-2.96, -0.09, 26.98], [-1.67, -1.4, 25.41], [0.13, -1.16, 47.13], [-7.23, -2.47, 45.57], [0.13, -1.16, 44.01], [-7.21, -2.44, 40.97], [0.15, -1.12, 39.41], [-7.21, -2.44, 37.85], [0.15, -1.12, 34.7], [-7.21, -2.43, 33.14], [0.15, -1.12, 31.58], [-7.19, -2.39, 28.53], [0.16, -1.09, 26.97], [-7.19, -2.4, 25.4], [-4.67, -5.16, 47.13], [-3.38, -6.47, 45.57], [-4.67, -5.16, 44.01], [-3.37, -6.44, 40.97], [-4.66, -5.13, 39.41], [-3.37, -6.44, 37.85], [-4.66, -5.12, 34.7], [-3.37, -6.43, 33.14], [-4.66, -5.12, 31.58], [-3.35, -6.41, 28.55], [-4.63, -5.09, 26.98], [-3.33, -6.41, 25.45], [-1.55, -6.16, 47.13], [-0.26, -7.47, 45.57], [-1.55, -6.16, 44.01], [-0.24, -7.44, 40.97], [-1.53, -6.13, 39.41], [-0.24, -7.44, 37.85], [-1.53, -6.12, 34.7], [-0.24, -7.44, 33.14], [-1.53, -6.12, 31.58], [-0.23, -7.41, 28.55], [-1.51, -6.09, 27.0], [-0.24, -7.4, 25.43], [1.57, -7.16, 47.13], [-5.78, -8.47, 45.57], [1.57, -7.16, 44.01], [-5.77, -8.44, 40.97], [1.59, -7.13, 39.41], [-5.77, -8.44, 37.85], [1.59, -7.12, 34.7], [-5.77, -8.44, 33.14], [1.59, -7.12, 31.58], [-5.76, -8.41, 28.54], [1.6, -7.09, 26.98], [-5.75, -8.4, 25.41], [-2.27, -3.16, 47.13], [-0.98, -4.47, 45.57], [-2.27, -3.16, 44.01], [-0.96, -4.44, 40.97], [-2.26, -3.12, 39.41], [-0.97, -4.44, 37.85], [-2.25, -3.12, 34.7], [-0.96, -4.43, 33.14], [-2.25, -3.12, 31.58], [-0.95, -4.39, 28.54], [-2.24, -3.09, 26.98], [-0.96, -4.4, 25.43], [0.85, -4.16, 47.13], [-6.51, -5.47, 45.57], [0.85, -4.16, 44.01], [-6.49, -5.44, 40.97], [0.87, -4.13, 39.41], [-6.49, -5.44, 37.85], [0.87, -4.12, 34.7], [-6.49, -5.43, 33.14], [0.87, -4.12, 31.58], [-6.47, -5.4, 28.54], [0.88, -4.09, 26.97], [-6.46, -5.41, 25.42]], "relaxed_positions_A": [[-8.24, -1.33, 6.63], [-4.49, -0.19, 7.08], [-1.7, -7.98, 6.92], [-6.78, -3.07, 7.16], [-7.68, -2.15, 7.58], [-0.61, -4.42, 7.46], [-6.3, -4.26, 7.54], [-5.6, -0.26, 7.91], [0.18, -5.45, 7.88], [-7.1, -5.33, 7.87], [-1.44, -7.38, 8.13], [-0.34, -6.62, 8.34], [-7.99, -1.92, 8.91], [1.19, -8.74, 9.13], [-6.43, -7.83, 9.26], [-6.34, -3.14, 10.06], [-7.4, -2.28, 10.09], [-6.0, -0.16, 10.22], [-0.32, -4.58, 10.68], [-5.67, -3.78, 11.07], [-7.11, -5.89, 11.12], [0.18, -5.75, 11.16], [-7.97, -1.85, 11.27], [-6.31, -6.96, 11.45], [-0.63, -6.8, 11.51], [0.8, -8.93, 11.53], [1.84, -8.14, 11.92], [-5.96, -3.5, 12.38], [-7.45, -1.42, 12.47], [-6.38, -0.56, 12.52], [0.1, -4.7, 13.47], [-5.29, -3.84, 13.53], [-8.12, -1.76, 13.62], [-6.81, -6.13, 14.07], [0.8, -5.33, 14.47], [-0.63, -7.46, 14.49], [-6.31, -7.31, 14.54], [-5.84, -3.41, 14.7], [0.17, -8.51, 14.86], [1.54, -8.36, 14.91], [-7.85, -1.49, 14.93], [-6.81, -0.69, 15.32], [0.52, -5.06, 15.78], [-5.29, -2.97, 15.87], [0.1, -2.12, 15.93], [-6.38, -6.26, 16.87], [1.19, -5.4, 16.93], [-5.96, -3.32, 17.02], [-0.32, -7.68, 17.48], [-1.4, -6.94, 17.85], [-4.95, -0.02, 17.89], [0.16, -8.87, 17.96], [0.67, -4.97, 18.12], [0.17, -1.08, 18.25], [-7.11, -0.93, 18.29], [-5.67, -3.05, 18.34], [-0.32, -2.25, 18.73], [-6.06, -6.73, 19.17], [-7.4, -4.55, 19.3], [-6.34, -3.69, 19.34], [0.02, -8.03, 20.12], [-1.01, -7.13, 20.25], [0.65, -4.92, 20.47], [-4.68, -0.2, 21.1], [0.72, -8.48, 21.22], [-7.12, -1.5, 21.58], [0.15, -1.4, 21.54], [-1.3, -6.6, 21.48], [-6.32, -2.58, 21.9], [-4.96, -2.41, 21.97], [0.95, -4.7, 21.8], [-6.8, -3.79, 22.24], [0.49, -7.87, 22.43], [-0.18, -6.67, 22.3], [0.39, -5.52, 22.75], [-3.92, -1.33, 6.63], [-0.17, -0.19, 7.08], [-6.02, -7.98, 6.92], [-2.45, -3.07, 7.16], [-3.36, -2.15, 7.58], [-4.94, -4.42, 7.46], [-1.97, -4.26, 7.54], [-1.27, -0.26, 7.91], [-4.15, -5.45, 7.88], [-2.77, -5.33, 7.87], [-5.76, -7.38, 8.13], [-4.66, -6.62, 8.34], [-3.66, -1.92, 8.91], [-3.14, -8.74, 9.13], [-2.11, -7.83, 9.26], [-2.02, -3.14, 10.06], [-3.07, -2.28, 10.09], [-1.68, -0.16, 10.22], [-4.64, -4.58, 10.68], [-1.35, -3.78, 11.07], [-2.78, -5.89, 11.12], [-4.14, -5.75, 11.16], [-3.65, -1.85, 11.27], [-1.99, -6.96, 11.45], [-4.95, -6.8, 11.51], [-3.53, -8.93, 11.53], [-2.49, -8.14, 11.92], [-1.64, -3.5, 12.38], [-3.13, -1.42, 12.47], [-2.06, -0.56, 12.52], [-4.22, -4.7, 13.47], [-0.97, -3.84, 13.53], [-3.8, -1.76, 13.62], [-2.49, -6.13, 14.07], [-3.53, -5.33, 14.47], [-4.95, -7.46, 14.49], [-1.99, -7.31, 14.54], [-1.51, -3.41, 14.7], [-4.15, -8.51, 14.86], [-2.79, -8.36, 14.91], [-3.53, -1.49, 14.93], [-2.49, -0.69, 15.32], [-3.8, -5.06, 15.78], [-0.97, -2.97, 15.87], [-4.22, -2.12, 15.93], [-2.06, -6.26, 16.87], [-3.13, -5.4, 16.93], [-1.64, -3.32, 17.02], [-4.65, -7.68, 17.48], [-5.73, -6.94, 17.85], [-0.63, -0.02, 17.88], [-4.16, -8.87, 17.95], [-3.65, -4.97, 18.12], [-4.15, -1.08, 18.24], [-2.79, -0.94, 18.28], [-1.35, -3.05, 18.34], [-4.64, -2.25, 18.74], [-1.73, -6.72, 19.17], [-3.08, -4.54, 19.3], [-2.01, -3.69, 19.35], [-4.3, -8.01, 20.14], [-5.35, -7.13, 20.25], [-3.69, -4.9, 20.47], [-0.35, -0.25, 21.01], [-3.62, -8.43, 21.28], [-2.8, -1.48, 21.58], [-4.18, -1.37, 21.57], [-5.66, -6.58, 21.47], [-2.0, -2.57, 21.9], [-0.64, -2.41, 21.98], [-3.41, -4.65, 21.8], [-2.49, -3.77, 22.24], [-3.88, -7.8, 22.47], [-4.56, -6.61, 22.3], [-4.02, -5.44, 22.74], [-5.4, -2.17, 47.19], [-4.11, -3.49, 45.63], [-5.4, -2.18, 44.07], [-4.1, -3.46, 41.03], [-5.39, -2.14, 39.47], [-4.1, -3.45, 37.91], [-5.39, -2.14, 34.77], [-4.1, -3.45, 33.21], [-5.39, -2.14, 31.65], [-4.07, -3.39, 28.54], [-5.35, -2.08, 26.98], [-4.06, -3.4, 25.43], [-3.96, -8.18, 47.19], [-4.83, -0.48, 45.63], [-3.96, -8.18, 44.07], [-4.82, -0.45, 41.03], [-3.95, -8.15, 39.47], [-4.82, -0.45, 37.91], [-3.95, -8.14, 34.77], [-4.82, -0.45, 33.21], [-3.95, -8.14, 31.65], [-4.78, -0.4, 28.54], [-3.91, -8.09, 26.99], [-4.78, -0.39, 25.42], [-3.0, -0.17, 47.19], [-1.71, -1.49, 45.63], [-3.0, -0.18, 44.07], [-1.7, -1.45, 41.03], [-2.99, -0.14, 39.47], [-1.7, -1.45, 37.91], [-2.98, -0.14, 34.77], [-1.7, -1.45, 33.21], [-2.99, -0.14, 31.65], [-1.66, -1.39, 28.54], [-2.96, -0.08, 26.98], [-1.67, -1.39, 25.42], [0.12, -1.17, 47.19], [-7.24, -2.49, 45.63], [0.12, -1.18, 44.07], [-7.22, -2.46, 41.03], [0.14, -1.14, 39.47], [-7.22, -2.45, 37.91], [0.14, -1.14, 34.77], [-7.22, -2.45, 33.21], [0.14, -1.14, 31.65], [-7.19, -2.39, 28.53], [0.17, -1.08, 26.97], [-7.19, -2.39, 25.42], [-4.68, -5.18, 47.19], [-3.39, -6.49, 45.63], [-4.68, -5.18, 44.07], [-3.38, -6.46, 41.03], [-4.67, -5.14, 39.47], [-3.38, -6.46, 37.91], [-4.67, -5.14, 34.77], [-3.38, -6.45, 33.21], [-4.67, -5.14, 31.65], [-3.35, -6.4, 28.56], [-4.63, -5.09, 26.99], [-3.33, -6.4, 25.46], [-1.56, -6.18, 47.19], [-0.27, -7.49, 45.63], [-1.56, -6.18, 44.07], [-0.25, -7.46, 41.03], [-1.54, -6.14, 39.47], [-0.25, -7.46, 37.91], [-1.54, -6.14, 34.77], [-0.25, -7.45, 33.21], [-1.54, -6.14, 31.65], [-0.22, -7.4, 28.55], [-1.51, -6.08, 27.01], [-0.23, -7.38, 25.45], [1.56, -7.18, 47.19], [-5.79, -8.49, 45.63], [1.56, -7.18, 44.07], [-5.78, -8.46, 41.03], [1.58, -7.14, 39.47], [-5.78, -8.46, 37.91], [1.58, -7.14, 34.77], [-5.78, -8.45, 33.21], [1.58, -7.14, 31.65], [-5.75, -8.4, 28.54], [1.61, -7.08, 26.98], [-5.74, -8.39, 25.42], [-2.28, -3.17, 47.19], [-0.99, -4.49, 45.63], [-2.28, -3.18, 44.07], [-0.97, -4.46, 41.03], [-2.27, -3.14, 39.47], [-0.98, -4.46, 37.91], [-2.26, -3.14, 34.77], [-0.97, -4.45, 33.21], [-2.26, -3.14, 31.65], [-0.94, -4.38, 28.55], [-2.24, -3.08, 26.99], [-0.95, -4.39, 25.43], [0.84, -4.17, 47.19], [-6.52, -5.49, 45.63], [0.84, -4.18, 44.07], [-6.5, -5.46, 41.03], [0.86, -4.14, 39.47], [-6.5, -5.46, 37.91], [0.86, -4.14, 34.77], [-6.5, -5.45, 33.21], [0.86, -4.14, 31.65], [-6.47, -5.39, 28.54], [0.89, -4.08, 26.98], [-6.45, -5.4, 25.43]], "largest_force_eV_per_A": 0.165}, "run_times": ["structure search with the learned potential PET-MAD and D3 (258 atoms): 1,233 s on 16 vCPUs (AMD EPYC).", "r²SCAN+rVV10 potentials and edges of a bulk crystal in our DFT code, 2 runs (6 to 15 atoms): 5 s each on 16 vCPUs (AMD EPYC, Intel Xeon).", "HSE06 band edges of a bulk crystal in our DFT code, 2 runs (6 to 15 atoms): 6 to 14 s each on 16 vCPUs (AMD EPYC).", "r²SCAN+rVV10 relaxation of a slab in our DFT code, 3 runs (108 to 258 atoms): 40 to 642 s each on 16 vCPUs (AMD EPYC).", "r²SCAN+rVV10 single point of a slab in our DFT code (258 atoms): 227 s on 60 vCPUs (AMD EPYC).", "r²SCAN+rVV10 single point of a slab in our DFT code, 2 runs (108 to 150 atoms): 122 to 208 s each on 16 vCPUs (AMD EPYC, Intel Xeon)."]}